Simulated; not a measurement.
{"property": "nucleation of a metal on a surface: a small cluster, flat against heaped", "metal": "Cu", "atoms": 6, "substrate": "bare MgO(100)", "series": ["Cu clusters on bare MgO(100), by the number of atoms", "Clusters of 6 atoms on bare MgO(100), by the metal", "Clusters of 6 Cu atoms, by the substrate"], "slab": "The slab was cut from the bulk crystal, with 3 planes, of which the lowest is held. Its back is bare and relaxed. Its cell has 96 atoms.", "method": "Plane-wave PAW DFT, with a dipole correction, a 2×2 k-mesh shifted off Γ and 0.03 eV of Gaussian smearing, from which the energies are extrapolated to none. r²SCAN+rVV10 (cutoff 570 eV) chose the structures. PBEsol (510 eV) and rev-vdW-DF2 (510 eV) relaxed those again wherever they give a value, with no wider search. All are on r²SCAN+rVV10's lattice. HSE06+D3(BJ) (510 eV) gives single points on r²SCAN+rVV10's structures. In the DFT code each final energy had a search for lower electronic states with collinear spins, which doesn't try every magnetic order. There is no spin–orbit, zero-point or thermal term, and no vibrations were calculated. The free atom is in each method's lowest state, which needn't be the real atom's.", "search": "The learned potentials PET-MAD-S v1.6.0 and PET-OMat-S v1.0.0 (with D3) and a third one relaxed 490 random, grown and altered starts, and any that split or came within 4.3 Å of its periodic image was dropped. r²SCAN+rVV10 at 450 eV on a 1×1 k-mesh shifted off Γ began to relax 20 of their low structures, and went on with 5, of which 3 had the full settings. A potential also chose some of the relaxations' steps, but every structure here ends on DFT's own forces (at most 0.06 eV/Å, or 0.08 in the other relaxed methods).", "definitions": "A cluster is heaped if an atom sits on top of others, or stands over 1.2 Å above one and clearly further from the slab, so an upright one counts. Any other is called flat, and can be tilted, puckered or even three-dimensional. Either may be a saddle. One under which a bond of the slab has parted counts apart, as reacted. Reactions, alloying and defects weren't searched for. But for their difference, the energies are of the lower of flat and heaped, and a positive binding is a gain.", "known_errors": "This method missed our own marks against measurements. In r²SCAN+rVV10, dimers' binding on metals had a median error of 47% (0.09 eV; always guessing the measured median gives 34%), too strong in 6 of 14, with the right sign in 10 of 11 changes over 0.1 eV. Lone atoms' binding, nearly all on metals, had a median error of 26% (0.53 eV; always guessing the measured median gives 15%), too strong in 21 of 26, with the right sign in 48 of 62 changes over 0.1 eV. Whether the flat cluster of six is the lower gave the observed wetting in 50 of 59 pairs, and wrongly said 'wets' in 9 and 'does not wet' in 0, while guessing that metals alone are wetted gets 50. No nitride, silica or passivated face was among these. A search of twice the effort from another seed, on 25 random pairs of this sort, ended over 0.1 eV lower for 8 of 129 structures and as much higher for 1 (by at most 1.2 eV, or 11% of that one's binding against free atoms). It found 6 forms that the first hadn't, and missed 3. With a denser mesh (and a metal one layer thicker) or a wider sheet, the binding per atom of 12 clusters of four against free atoms moved by at most 0.09 eV (2%). Heaped less flat moved by at most 0.11 eV (10% of its mean size), but for one case whose new search missed the lowest heap, by 2.0 eV.", "note": "Its flat form's atoms differ in height by 1.2 Å, so that form isn't a level layer.", "energies_eV": {"heaped less flat, for the whole cluster (positive if flat is lower)": {"r²SCAN+rVV10": -0.64, "PBEsol": -0.66, "rev-vdW-DF2": -0.39, "HSE06+D3(BJ)": -0.43}, "binding per atom, against lone adatoms": {"r²SCAN+rVV10": 1.31, "PBEsol": 1.43, "rev-vdW-DF2": 1.27, "HSE06+D3(BJ)": 1.19}, "binding of the last atom, against a lone adatom": {"r²SCAN+rVV10": 2.1, "PBEsol": 2.26, "rev-vdW-DF2": 2.0}, "energy per atom over the bulk metal": {"r²SCAN+rVV10": 1.46, "PBEsol": 1.41, "rev-vdW-DF2": 1.29}, "binding per atom, against free atoms": {"r²SCAN+rVV10": 2.68, "PBEsol": 2.66, "rev-vdW-DF2": 2.31, "HSE06+D3(BJ)": 2.3}, "binding against two clusters, of 4 and 2 atoms": {"r²SCAN+rVV10": 2.42, "PBEsol": 2.35, "rev-vdW-DF2": 1.77, "HSE06+D3(BJ)": 1.96}, "binding against two clusters, of 3 and 3 atoms": {"r²SCAN+rVV10": 2.91, "PBEsol": 3.0, "rev-vdW-DF2": 2.59}}, "agreement_on_the_sign": {"heaped less flat, for the whole cluster (positive if flat is lower)": "all 4 methods agree", "binding per atom, against lone adatoms": "all 4 methods agree"}, "structures_in_r²SCAN+rVV10": {"surface_cell_ang": [[11.87, 0.0], [0.0, 11.87]], "flat": {"shape": "three-dimensional", "raised_atoms": 0, "distances_between_neighbours_ang": [2.31, 2.31, 2.33, 2.33, 2.34, 2.34, 2.39, 2.42, 2.42], "each_atom's_nearest_in_the_slab_ang": ["O 3.28", "Mg 3.17, O 3.63", "Mg 3.17, O 3.63", "O 2.04", "O 1.99", "O 1.99"], "heights_over_the_clean_slab's_highest_atom_but_H_ang": [3.09, 3.13, 3.13, 1.98, 1.96, 1.96], "largest_move_of_a_slab_atom_but_H_ang": 0.11, "bader_charge_e": -0.36, "atoms'_Hirshfeld_moments_muB": [0.0, 0.0, 0.0, 0.0, 0.0, 0.0], "moment_of_the_cell_muB": 0.0, "highest_filled_and_lowest_empty_level_on_the_mesh_from_the_vacuum_eV": [-4.64, -2.87], "binding_within_the_cluster_lifted_off_and_frozen_eV": 12.14, "binding_of_that_frozen_cluster_to_the_slab_eV": 3.27, "distance_to_its_periodic_image_ang": 7.0, "atoms_from_its_middle_ang": ["Cu -2.46 0.00 0.55", "Cu -0.47 1.20 0.59", "Cu -0.47 -1.20 0.59", "Cu 1.18 0.00 -0.56", "Cu 1.11 -2.42 -0.58", "Cu 1.11 2.42 -0.58"], "nearest_slab_atoms_ang": ["O 1.39 3.01 -2.46", "O 1.39 -3.01 -2.47", "O 1.39 0.00 -2.59", "Mg -0.23 -1.47 -2.56", "Mg -0.23 1.47 -2.56", "Mg 2.90 -1.48 -2.57", "Mg 2.90 1.48 -2.57", "Mg -0.15 4.48 -2.57", "Mg -0.15 -4.48 -2.57", "O -1.64 0.00 -2.63", "Mg 2.87 4.48 -2.57", "Mg 2.87 -4.48 -2.57"]}, "heaped": {"shape": "three-dimensional", "raised_atoms": 2, "distances_between_neighbours_ang": [2.32, 2.32, 2.33, 2.33, 2.34, 2.34, 2.38, 2.42, 2.42, 2.52, 2.69], "each_atom's_nearest_in_the_slab_ang": ["O 2.01", "Mg 3.57", "O 2.01", "O 2.06", "Mg 3.46", "O 2.06"], "heights_over_the_clean_slab's_highest_atom_but_H_ang": [1.98, 3.5, 1.98, 2.01, 3.45, 2.01], "largest_move_of_a_slab_atom_but_H_ang": 0.11, "bader_charge_e": -0.39, "atoms'_Hirshfeld_moments_muB": [0.0, 0.0, 0.0, 0.0, 0.0, 0.0], "moment_of_the_cell_muB": 0.0, "highest_filled_and_lowest_empty_level_on_the_mesh_from_the_vacuum_eV": [-4.07, -2.87], "binding_within_the_cluster_lifted_off_and_frozen_eV": 12.12, "binding_of_that_frozen_cluster_to_the_slab_eV": 3.94, "distance_to_its_periodic_image_ang": 8.4, "atoms_from_its_middle_ang": ["Cu 0.80 1.34 -0.51", "Cu -0.36 0.00 1.01", "Cu 0.80 -1.34 -0.51", "Cu -1.62 -1.26 -0.48", "Cu 2.02 0.00 0.96", "Cu -1.62 1.26 -0.48"], "nearest_slab_atoms_ang": ["O 0.98 -1.50 -2.51", "O 0.98 1.50 -2.51", "O -2.06 -1.50 -2.48", "O -2.06 1.50 -2.48", "Mg -0.52 0.00 -2.55", "Mg -0.53 -3.04 -2.47", "Mg -0.53 3.04 -2.47", "Mg 2.52 0.00 -2.46", "Mg -3.56 0.00 -2.51", "Mg 2.47 -3.00 -2.51", "Mg 2.47 3.00 -2.51", "Mg -3.52 -3.00 -2.52", "Mg -3.52 3.00 -2.52"]}}, "states_in_HSE06+D3(BJ)": {"flat": {"moment_of_the_cell_muB": 0.0, "highest_filled_and_lowest_empty_level_on_the_mesh_from_the_vacuum_eV": [-4.8, -2.47]}, "heaped": {"moment_of_the_cell_muB": 0.0, "highest_filled_and_lowest_empty_level_on_the_mesh_from_the_vacuum_eV": [-4.07, -2.48]}, "clean slab": {"band_edges_from_the_vacuum_on_a_2x2_mesh_through_Gamma_eV": [-6.11, -1.22]}, "D3's_part_of_heaped_less_flat_which_can_jump_with_coordination_eV": -0.07}, "lone_adatom": {"binding_against_the_free_atom_eV": {"r²SCAN+rVV10": 1.36, "PBEsol": 1.23, "rev-vdW-DF2": 1.05, "HSE06+D3(BJ)": 1.1}, "in_r²SCAN+rVV10": {"each_atom's_nearest_in_the_slab_ang": ["O 1.91"], "heights_over_the_clean_slab's_highest_atom_but_H_ang": [1.96], "largest_move_of_a_slab_atom_but_H_ang": 0.06, "bader_charge_e": -0.15, "atoms'_Hirshfeld_moments_muB": [0.8], "moment_of_the_cell_muB": 1.0, "highest_filled_and_lowest_empty_level_on_the_mesh_from_the_vacuum_eV": [-4.04, -2.57]}}, "free_atom's_unpaired_electrons": {"r²SCAN+rVV10": 1.0, "PBEsol": 1.0, "rev-vdW-DF2": 1.0, "HSE06+D3(BJ)": 1.0}, "bulk_metal_cohesive_energy_eV": {"r²SCAN+rVV10": 4.14, "PBEsol": 4.08, "rev-vdW-DF2": 3.6}, "clean_slab_in_r²SCAN+rVV10": {"band_edges_from_the_vacuum_on_a_2x2_mesh_through_Gamma_eV": [-5.46, -1.36]}, "other_runs": "Those of the lone adatom, the clean slab and the other references are in this pair's record of two atoms, and each smaller cluster's in its own.", "run_times": ["relaxations with a learned potential, and not DFT, 5 runs (102 atoms): 1 to 16 s each on one shared H100.", "search for a cluster's structures on the learned potential PET-MAD-S v1.6.0 (102 atoms): 520 s on 8 vCPUs (AMD EPYC).", "search for a cluster's structures on the learned potential PET-OMat-S v1.0.0 (102 atoms): 333 s on 8 vCPUs (AMD EPYC).", "r²SCAN+rVV10 points of a first look at a cluster, in the DFT code, 8 runs (102 atoms): 98 to 149 s each on 8 vCPUs (AMD EPYC).", "r²SCAN+rVV10 points of a first look at a cluster (first steps chosen on PET-MAD-S v1.6.0, corrected to them), in the DFT code, 7 runs (102 atoms): 114 to 160 s each on 8 vCPUs (AMD EPYC).", "r²SCAN+rVV10 points of a first look at a cluster (first steps chosen on PET-OMat-S v1.0.0, corrected to them), in the DFT code, 5 runs (102 atoms): 103 to 165 s each on 8 vCPUs (AMD EPYC).", "r²SCAN+rVV10 points that relax a cluster (first steps chosen on PET-OMat-S v1.0.0, corrected to them), in the DFT code, 3 runs (102 atoms): 38 to 99 s each on 8 vCPUs (AMD EPYC).", "r²SCAN+rVV10 points that relax a cluster, in the DFT code (102 atoms): 47 s on 8 vCPUs (AMD EPYC).", "r²SCAN+rVV10 points that relax a cluster, with the search for lower states (first steps chosen on PET-MAD-S v1.6.0, corrected to them), in the DFT code (102 atoms): 372 s on 16 vCPUs (AMD EPYC).", "r²SCAN+rVV10 points that relax a cluster, with the search for lower states (first steps chosen on PET-OMat-S v1.0.0, corrected to them), in the DFT code, 2 runs (102 atoms): 337 to 346 s each on 16 vCPUs (AMD EPYC).", "PBEsol points that relax a cluster, with the search for lower states (first steps chosen on PET-MAD-S v1.6.0, corrected to them), in the DFT code (102 atoms): 97 s on 16 vCPUs (AMD EPYC).", "rev-vdW-DF2 points that relax a cluster, with the search for lower states (first steps chosen on PET-MAD-S v1.6.0, corrected to them), in the DFT code (102 atoms): 111 s on 16 vCPUs (AMD EPYC).", "HSE06+D3(BJ) single point of a cluster on its slab, with the search for lower states, in the DFT code, 2 runs (102 atoms): 51 to 52 s each on one H200.", "r²SCAN+rVV10 single points of a cluster lifted off its slab, with the search for lower states, in the DFT code, 2 runs (6 atoms): 70 to 102 s each on 8 vCPUs (AMD EPYC).", "PBEsol points that relax a cluster, with the search for lower states (first steps chosen on PET-OMat-S v1.0.0, corrected to them), in the DFT code (102 atoms): 142 s on 16 vCPUs (AMD EPYC).", "rev-vdW-DF2 points that relax a cluster, with the search for lower states (first steps chosen on PET-OMat-S v1.0.0, corrected to them), in the DFT code (102 atoms): 128 s on 16 vCPUs (AMD EPYC)."]}